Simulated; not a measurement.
{"series": "Thermal ALD from Ru(acac)3 and H2O", "what_changes": "the film or its face", "about": "These values are gathered from the members' own records, and the series may have further members that aren't given here. A pair of members is compared in the methods that have both. The methods disagree on it if two put it in opposite orders, each by more than any stated margin, and it's otherwise too close to tell if one is within that margin. Signs are counted likewise. A percentage is null where the mean size is within the margin. Agreement between methods doesn't show that they're right.", "quantities": [{"quantity": "the lowest temperature at which the film grows, limited or not, in K", "methods_and_checks": ["Our own mean-field simulations of thermal ALD on one face of the film, every 25 °C from 50 to 650 °C, with rate constants from plane-wave DFT: rev-vdW-DF2's structures and vibrations, and each functional's single points. Doses are 10 Pa of the precursor for 2 s and 100 Pa of each co-reactant for 10 s. optB88-vdW is close kin to rev-vdW-DF2, and RPBE has no dispersion, which can give a molecule a false barrier to landing. The model has only the film's own surface and buries free carbon only where a quantity says so, so it can miss the decomposition that ends a real window. It assumes that by-products never return, so that an uphill cycle can run, that a dose of Si or B limits itself, and that just one layer of a compound film can react in a cycle, and mixes freely. It also assumes that H and a co-reactant's own species don't crowd the precursor's, though in DFT's layers they do. Many windows rest on that, so a note gives rev-vdW-DF2's value with shared crowding where it differs. Each cycle has its own list of steps, whose choice can change a carbon-bearing precursor's growth hundreds of times, and decide whether there is any. A full layer can jam, since a step's products need their whole size in it, which can give a false lack of growth. Growth can be very sensitive to those sizes: making one residue 7% smaller cut one cycle's a hundredfold, and giving fragments that differ only in H their own sizes, in place of one, moved some onsets by over 200 K, in several functionals alike. Growth counts as the film's where it's near its composition, the precursor doesn't go on depositing with its residues, and no one foreign solid stays favoured, with over one atom a nm² of its foreign elements on the face, through all the doses (in unlimited growth, the precursor's) of the last cycle, or of most of the last ones where they swing. One usually is after some dose, so a real film may be impure. Growth doesn't count as self-limited where a longer dose of the precursor, or of a co-reactant with Al or Zn, was found to raise the deposit steeply, to several layers. All four functionals put every checked deposition from a halide, a carbonyl or RuO4 too far uphill, by about half of its enthalpy's mean size, so a lack of growth, or etching, may be false even where they agree. This model missed our pass mark against published processes (70% of each outcome right, and temperatures within 50 K, better than guessing their median and 75% in order). So did an earlier version, whose cases guided its changes. It ran at its own doses, on flat faces, and is fitted to no case, but wasn't built blind to any. Growth counted, self-limited or not, at any temperature that the paper tried, unless one foreign solid stayed favoured. The figures are rev-vdW-DF2's. Its new cases are too few for a pass. Of 6 processes that grew the metal, it grew it in 3, but all of those are just old cases with one more dose. In 6 that grew an oxide or a nitride, it grew no metal, but nothing else either. For 7 precursors, its temperatures of decomposition were a mean 219 K from the published ones (42% of the absolute temperature; +162 K with its sign), or 120 K (23%; +40 K) if their carbon can become graphite, against 85 K for guessing their median. Many of the published ones are only upper bounds, and one is disputed. On the old cases, which are no test of the changes, it grew the metal in 19 of the 24 that did (RPBE in 4, and rev-vdW-DF2 in 2 if every adsorbate crowds every other), and wrongly in 3 of the 11 that didn't. It was off by 78 K (16%; +58 K) in 18 lowest reported temperatures of growth, against 47 K for guessing, and by 267 K (50%; +255 K) in 8 of decomposition, or 126 K (24%; +37 K) with graphite, against 86 K. Temperatures outside 50 to 650 °C count as those ends, and without graphite 9 of the 15 precursors didn't decompose below 650 °C. Most of the processes that grew the metal burn the ligands of Ru, Rh or Ir, and none confirms the model's growth from a chloride, or of a silicide or an aluminide. The model also missed our pass mark on published processes for Co, Cu, Ni, Pt, W and four nitrides, with no silicide or aluminide among them. They were listed beforehand, but the model was then changed after runs on closely related cycles, and a few weren't calculated. In rev-vdW-DF2 it grew the metal in 13 of 15 that did (7 if every adsorbate crowds every other, and 4 in RPBE), though two of those were only a Cu precursor's own decomposition. The count stayed at 13 until more of nitrogen's steps were added, which made it 14, but that came after these results had been seen, so the gain is no test. It grew the metal in just 2 of 12 more that had been set aside as poorer tests. It grew a conducting nitride in 2 of 10 that did, and only from 450 °C. Of 28 that gave an oxide, another nitride or nothing, it wrongly grew the conductor in 11 (4 with that crowding), and nothing in 14. With O₂ or O₃ as the only co-reactant, all 12 processes of Co, Cu, Ni and W really gave oxides, but it gave the metal in 7. It was off by a mean 122 K (23% of the absolute temperature; +89 K with its sign) in 11 lowest reported temperatures of growth, most of all on the nitrides, against 79 K for guessing their median. In 11 temperatures of decomposition, many only bounds and none on Cu or Ni, it was off by 264 K (51%; +264 K), or 135 K (26%; +84 K) with graphite, against 66 K. Those figures count as 650 °C the 2 that didn't grow below that, and the 7 that didn't decompose (1 with graphite)."], "members": [{"member": "Ru(0001)", "note": "None up to 923 K in RPBE. With shared crowding, none. The cycles already deposit from 498 K in rev-vdW-DF2 (solid C), 523 K in r²SCAN+rVV10 (solid C) and 498 K in optB88-vdW (solid C), and only the favouring of that solid keeps this from counting. How much of it would form wasn't calculated. At 350 °C rev-vdW-DF2 favours solid C after Ru(acac)3, by 0.81 eV an atom; and RuO2 after H2O, by 0.19 eV an atom. The model keeps such atoms on top, for another dose to remove, so a real film may be less pure, or that solid. The precursor's carbon has no sink in the model's main runs, so any that stays shuts the face, and limits the growth by assumption. A lack of deposition by the precursor alone, or a window's upper end, is therefore no sign that it's stable. In the other limit, if its carbon can also become graphite with no barrier, which may be too easy, the precursor alone first goes on depositing at 175 °C in rev-vdW-DF2. Only bare C atoms and chains become graphite, so any other fragments can jam the face, and delay that by over 100 K.", "rev-vdW-DF2": 548.0, "r²SCAN+rVV10": 573.0, "optB88-vdW": 573.0}, {"member": "Ru(10-11)", "note": "None up to 923 K in RPBE. With shared crowding, none. The cycles already deposit from 498 K in rev-vdW-DF2 (solid C), 498 K in r²SCAN+rVV10 (solid C) and 423 K in optB88-vdW (solid C), and only the favouring of that solid keeps this from counting. How much of it would form wasn't calculated. At 350 °C rev-vdW-DF2 favours solid C after Ru(acac)3, by 0.57 eV an atom; and RuO2 after H2O, by 0.14 eV an atom. The model keeps such atoms on top, for another dose to remove, so a real film may be less pure, or that solid. As the precursor lands, a ligand already lets go of much of its hold on the metal, so its binding includes that, and its first barriers aren't those of the whole molecule. Whether a search finds such a form is partly chance, and can make similar precursors' binding differ by over 2 eV. The precursor's carbon has no sink in the model's main runs, so any that stays shuts the face, and limits the growth by assumption. A lack of deposition by the precursor alone, or a window's upper end, is therefore no sign that it's stable. In the other limit, if its carbon can also become graphite with no barrier, which may be too easy, the precursor alone first goes on depositing at 175 °C in rev-vdW-DF2. Only bare C atoms and chains become graphite, so any other fragments can jam the face, and delay that by over 100 K.", "rev-vdW-DF2": 548.0, "r²SCAN+rVV10": 548.0, "optB88-vdW": 523.0}, {"member": "Ru(10-15)", "note": "With shared crowding, 548 K. At 300 °C rev-vdW-DF2 favours solid C after Ru(acac)3, by 0.57 eV an atom; and RuO2 after H2O, by 0.13 eV an atom. The model keeps such atoms on top, for another dose to remove, so a real film may be less pure, or that solid. In the model all sites are alike, and each fragment and top has the best place that was found, so on this face every site can act as the step's edge, and the terraces have no paths of their own. As the precursor lands, a ligand already lets go of much of its hold on the metal, so its binding includes that, and its first barriers aren't those of the whole molecule. Whether a search finds such a form is partly chance, and can make similar precursors' binding differ by over 2 eV. The precursor's carbon has no sink in the model's main runs, so any that stays shuts the face, and limits the growth by assumption. A lack of deposition by the precursor alone, or a window's upper end, is therefore no sign that it's stable. In the other limit, if its carbon can also become graphite with no barrier, which may be too easy, the precursor alone first goes on depositing at 250 °C in rev-vdW-DF2. Only bare C atoms and chains become graphite, so any other fragments can jam the face, and delay that by over 100 K.", "rev-vdW-DF2": 473.0, "r²SCAN+rVV10": 448.0, "optB88-vdW": 498.0, "RPBE": 448.0}], "agreement": {"margin": 25.0, "all methods but RPBE": {"on_each_member's_sign": {"agree": 3, "disagree": 0}, "on_each_pair's_order": {"agree": 1, "disagree": 0, "too_close_to_tell": 2}}, "all methods": {"on_each_member's_sign": {"agree": 3, "disagree": 0}, "on_each_pair's_order": {"agree": 1, "disagree": 0, "too_close_to_tell": 2}}, "r²SCAN+rVV10 against rev-vdW-DF2": {"on_each_member's_sign": {"agree": 3, "disagree": 0}, "on_each_pair's_order": {"agree": 2, "disagree": 0, "too_close_to_tell": 1}, "mean_difference": 0.0, "mean_absolute_difference_as_percent_of_the_mean_size": 3.2, "mean_absolute_difference_in_changes_between_members_as_percent_of_their_mean_size": 66.7}, "optB88-vdW against rev-vdW-DF2": {"on_each_member's_sign": {"agree": 3, "disagree": 0}, "on_each_pair's_order": {"agree": 1, "disagree": 0, "too_close_to_tell": 2}, "mean_difference": 8.33, "mean_absolute_difference_as_percent_of_the_mean_size": 4.8, "mean_absolute_difference_in_changes_between_members_as_percent_of_their_mean_size": 66.7}}}, {"quantity": "the lowest temperature at which one dose of the precursor by itself leaves a C atom a nm² in broken ligands, in K", "methods_and_checks": ["Our own mean-field simulations of thermal ALD on one face of the film, every 25 °C from 50 to 650 °C, with rate constants from plane-wave DFT: rev-vdW-DF2's structures and vibrations, and each functional's single points. Doses are 10 Pa of the precursor for 2 s and 100 Pa of each co-reactant for 10 s. optB88-vdW is close kin to rev-vdW-DF2, and RPBE has no dispersion, which can give a molecule a false barrier to landing. The model has only the film's own surface and buries free carbon only where a quantity says so, so it can miss the decomposition that ends a real window. It assumes that by-products never return, so that an uphill cycle can run, that a dose of Si or B limits itself, and that just one layer of a compound film can react in a cycle, and mixes freely. It also assumes that H and a co-reactant's own species don't crowd the precursor's, though in DFT's layers they do. Many windows rest on that, so a note gives rev-vdW-DF2's value with shared crowding where it differs. Each cycle has its own list of steps, whose choice can change a carbon-bearing precursor's growth hundreds of times, and decide whether there is any. A full layer can jam, since a step's products need their whole size in it, which can give a false lack of growth. Growth can be very sensitive to those sizes: making one residue 7% smaller cut one cycle's a hundredfold, and giving fragments that differ only in H their own sizes, in place of one, moved some onsets by over 200 K, in several functionals alike. Growth counts as the film's where it's near its composition, the precursor doesn't go on depositing with its residues, and no one foreign solid stays favoured, with over one atom a nm² of its foreign elements on the face, through all the doses (in unlimited growth, the precursor's) of the last cycle, or of most of the last ones where they swing. One usually is after some dose, so a real film may be impure. Growth doesn't count as self-limited where a longer dose of the precursor, or of a co-reactant with Al or Zn, was found to raise the deposit steeply, to several layers. All four functionals put every checked deposition from a halide, a carbonyl or RuO4 too far uphill, by about half of its enthalpy's mean size, so a lack of growth, or etching, may be false even where they agree. This model missed our pass mark against published processes (70% of each outcome right, and temperatures within 50 K, better than guessing their median and 75% in order). So did an earlier version, whose cases guided its changes. It ran at its own doses, on flat faces, and is fitted to no case, but wasn't built blind to any. Growth counted, self-limited or not, at any temperature that the paper tried, unless one foreign solid stayed favoured. The figures are rev-vdW-DF2's. Its new cases are too few for a pass. Of 6 processes that grew the metal, it grew it in 3, but all of those are just old cases with one more dose. In 6 that grew an oxide or a nitride, it grew no metal, but nothing else either. For 7 precursors, its temperatures of decomposition were a mean 219 K from the published ones (42% of the absolute temperature; +162 K with its sign), or 120 K (23%; +40 K) if their carbon can become graphite, against 85 K for guessing their median. Many of the published ones are only upper bounds, and one is disputed. On the old cases, which are no test of the changes, it grew the metal in 19 of the 24 that did (RPBE in 4, and rev-vdW-DF2 in 2 if every adsorbate crowds every other), and wrongly in 3 of the 11 that didn't. It was off by 78 K (16%; +58 K) in 18 lowest reported temperatures of growth, against 47 K for guessing, and by 267 K (50%; +255 K) in 8 of decomposition, or 126 K (24%; +37 K) with graphite, against 86 K. Temperatures outside 50 to 650 °C count as those ends, and without graphite 9 of the 15 precursors didn't decompose below 650 °C. Most of the processes that grew the metal burn the ligands of Ru, Rh or Ir, and none confirms the model's growth from a chloride, or of a silicide or an aluminide. The model also missed our pass mark on published processes for Co, Cu, Ni, Pt, W and four nitrides, with no silicide or aluminide among them. They were listed beforehand, but the model was then changed after runs on closely related cycles, and a few weren't calculated. In rev-vdW-DF2 it grew the metal in 13 of 15 that did (7 if every adsorbate crowds every other, and 4 in RPBE), though two of those were only a Cu precursor's own decomposition. The count stayed at 13 until more of nitrogen's steps were added, which made it 14, but that came after these results had been seen, so the gain is no test. It grew the metal in just 2 of 12 more that had been set aside as poorer tests. It grew a conducting nitride in 2 of 10 that did, and only from 450 °C. Of 28 that gave an oxide, another nitride or nothing, it wrongly grew the conductor in 11 (4 with that crowding), and nothing in 14. With O₂ or O₃ as the only co-reactant, all 12 processes of Co, Cu, Ni and W really gave oxides, but it gave the metal in 7. It was off by a mean 122 K (23% of the absolute temperature; +89 K with its sign) in 11 lowest reported temperatures of growth, most of all on the nitrides, against 79 K for guessing their median. In 11 temperatures of decomposition, many only bounds and none on Cu or Ni, it was off by 264 K (51%; +264 K), or 135 K (26%; +84 K) with graphite, against 66 K. Those figures count as 650 °C the 2 that didn't grow below that, and the 7 that didn't decompose (1 with graphite)."], "members": [{"member": "Ru(0001)", "note": "None up to 923 K in RPBE. Perhaps lower in rev-vdW-DF2, r²SCAN+rVV10 and optB88-vdW. The precursor's carbon has no sink in the model's main runs, so any that stays shuts the face, and limits the growth by assumption. A lack of deposition by the precursor alone, or a window's upper end, is therefore no sign that it's stable. In the other limit, if its carbon can also become graphite with no barrier, which may be too easy, the precursor alone first goes on depositing at 175 °C in rev-vdW-DF2. Only bare C atoms and chains become graphite, so any other fragments can jam the face, and delay that by over 100 K.", "rev-vdW-DF2": 323.0, "r²SCAN+rVV10": 323.0, "optB88-vdW": 323.0}, {"member": "Ru(10-11)", "note": "Perhaps lower in rev-vdW-DF2, r²SCAN+rVV10, optB88-vdW and RPBE. As the precursor lands, a ligand already lets go of much of its hold on the metal, so its binding includes that, and its first barriers aren't those of the whole molecule. Whether a search finds such a form is partly chance, and can make similar precursors' binding differ by over 2 eV. The precursor's carbon has no sink in the model's main runs, so any that stays shuts the face, and limits the growth by assumption. A lack of deposition by the precursor alone, or a window's upper end, is therefore no sign that it's stable. In the other limit, if its carbon can also become graphite with no barrier, which may be too easy, the precursor alone first goes on depositing at 175 °C in rev-vdW-DF2. Only bare C atoms and chains become graphite, so any other fragments can jam the face, and delay that by over 100 K.", "rev-vdW-DF2": 323.0, "r²SCAN+rVV10": 323.0, "optB88-vdW": 323.0, "RPBE": 323.0}, {"member": "Ru(10-15)", "note": "Perhaps lower in rev-vdW-DF2, r²SCAN+rVV10, optB88-vdW and RPBE. In the model all sites are alike, and each fragment and top has the best place that was found, so on this face every site can act as the step's edge, and the terraces have no paths of their own. As the precursor lands, a ligand already lets go of much of its hold on the metal, so its binding includes that, and its first barriers aren't those of the whole molecule. Whether a search finds such a form is partly chance, and can make similar precursors' binding differ by over 2 eV. The precursor's carbon has no sink in the model's main runs, so any that stays shuts the face, and limits the growth by assumption. A lack of deposition by the precursor alone, or a window's upper end, is therefore no sign that it's stable. In the other limit, if its carbon can also become graphite with no barrier, which may be too easy, the precursor alone first goes on depositing at 250 °C in rev-vdW-DF2. Only bare C atoms and chains become graphite, so any other fragments can jam the face, and delay that by over 100 K.", "rev-vdW-DF2": 323.0, "r²SCAN+rVV10": 323.0, "optB88-vdW": 323.0, "RPBE": 323.0}], "agreement": {"margin": 25.0, "all methods but RPBE": {"on_each_member's_sign": {"agree": 3, "disagree": 0}, "on_each_pair's_order": {"agree": 0, "disagree": 0, "too_close_to_tell": 3}}, "all methods": {"on_each_member's_sign": {"agree": 3, "disagree": 0}, "on_each_pair's_order": {"agree": 0, "disagree": 0, "too_close_to_tell": 3}}, "r²SCAN+rVV10 against rev-vdW-DF2": {"on_each_member's_sign": {"agree": 3, "disagree": 0}, "on_each_pair's_order": {"agree": 0, "disagree": 0, "too_close_to_tell": 3}, "mean_difference": 0.0, "mean_absolute_difference_as_percent_of_the_mean_size": 0.0, "mean_absolute_difference_in_changes_between_members_as_percent_of_their_mean_size": null}, "optB88-vdW against rev-vdW-DF2": {"on_each_member's_sign": {"agree": 3, "disagree": 0}, "on_each_pair's_order": {"agree": 0, "disagree": 0, "too_close_to_tell": 3}, "mean_difference": 0.0, "mean_absolute_difference_as_percent_of_the_mean_size": 0.0, "mean_absolute_difference_in_changes_between_members_as_percent_of_their_mean_size": null}, "RPBE against rev-vdW-DF2": {"on_each_member's_sign": {"agree": 2, "disagree": 0}, "on_each_pair's_order": {"agree": 0, "disagree": 0, "too_close_to_tell": 1}, "mean_difference": 0.0, "mean_absolute_difference_as_percent_of_the_mean_size": 0.0, "mean_absolute_difference_in_changes_between_members_as_percent_of_their_mean_size": null}}}, {"quantity": "the lowest temperature at which the precursor by itself goes on depositing if its carbon can also become graphite with no barrier, in K", "methods_and_checks": ["Our own mean-field simulations of thermal ALD on one face of the film, every 25 °C from 50 to 650 °C, with rate constants from plane-wave DFT: rev-vdW-DF2's structures and vibrations, and each functional's single points. Doses are 10 Pa of the precursor for 2 s and 100 Pa of each co-reactant for 10 s. optB88-vdW is close kin to rev-vdW-DF2, and RPBE has no dispersion, which can give a molecule a false barrier to landing. The model has only the film's own surface and buries free carbon only where a quantity says so, so it can miss the decomposition that ends a real window. It assumes that by-products never return, so that an uphill cycle can run, that a dose of Si or B limits itself, and that just one layer of a compound film can react in a cycle, and mixes freely. It also assumes that H and a co-reactant's own species don't crowd the precursor's, though in DFT's layers they do. Many windows rest on that, so a note gives rev-vdW-DF2's value with shared crowding where it differs. Each cycle has its own list of steps, whose choice can change a carbon-bearing precursor's growth hundreds of times, and decide whether there is any. A full layer can jam, since a step's products need their whole size in it, which can give a false lack of growth. Growth can be very sensitive to those sizes: making one residue 7% smaller cut one cycle's a hundredfold, and giving fragments that differ only in H their own sizes, in place of one, moved some onsets by over 200 K, in several functionals alike. Growth counts as the film's where it's near its composition, the precursor doesn't go on depositing with its residues, and no one foreign solid stays favoured, with over one atom a nm² of its foreign elements on the face, through all the doses (in unlimited growth, the precursor's) of the last cycle, or of most of the last ones where they swing. One usually is after some dose, so a real film may be impure. Growth doesn't count as self-limited where a longer dose of the precursor, or of a co-reactant with Al or Zn, was found to raise the deposit steeply, to several layers. All four functionals put every checked deposition from a halide, a carbonyl or RuO4 too far uphill, by about half of its enthalpy's mean size, so a lack of growth, or etching, may be false even where they agree. This model missed our pass mark against published processes (70% of each outcome right, and temperatures within 50 K, better than guessing their median and 75% in order). So did an earlier version, whose cases guided its changes. It ran at its own doses, on flat faces, and is fitted to no case, but wasn't built blind to any. Growth counted, self-limited or not, at any temperature that the paper tried, unless one foreign solid stayed favoured. The figures are rev-vdW-DF2's. Its new cases are too few for a pass. Of 6 processes that grew the metal, it grew it in 3, but all of those are just old cases with one more dose. In 6 that grew an oxide or a nitride, it grew no metal, but nothing else either. For 7 precursors, its temperatures of decomposition were a mean 219 K from the published ones (42% of the absolute temperature; +162 K with its sign), or 120 K (23%; +40 K) if their carbon can become graphite, against 85 K for guessing their median. Many of the published ones are only upper bounds, and one is disputed. On the old cases, which are no test of the changes, it grew the metal in 19 of the 24 that did (RPBE in 4, and rev-vdW-DF2 in 2 if every adsorbate crowds every other), and wrongly in 3 of the 11 that didn't. It was off by 78 K (16%; +58 K) in 18 lowest reported temperatures of growth, against 47 K for guessing, and by 267 K (50%; +255 K) in 8 of decomposition, or 126 K (24%; +37 K) with graphite, against 86 K. Temperatures outside 50 to 650 °C count as those ends, and without graphite 9 of the 15 precursors didn't decompose below 650 °C. Most of the processes that grew the metal burn the ligands of Ru, Rh or Ir, and none confirms the model's growth from a chloride, or of a silicide or an aluminide. The model also missed our pass mark on published processes for Co, Cu, Ni, Pt, W and four nitrides, with no silicide or aluminide among them. They were listed beforehand, but the model was then changed after runs on closely related cycles, and a few weren't calculated. In rev-vdW-DF2 it grew the metal in 13 of 15 that did (7 if every adsorbate crowds every other, and 4 in RPBE), though two of those were only a Cu precursor's own decomposition. The count stayed at 13 until more of nitrogen's steps were added, which made it 14, but that came after these results had been seen, so the gain is no test. It grew the metal in just 2 of 12 more that had been set aside as poorer tests. It grew a conducting nitride in 2 of 10 that did, and only from 450 °C. Of 28 that gave an oxide, another nitride or nothing, it wrongly grew the conductor in 11 (4 with that crowding), and nothing in 14. With O₂ or O₃ as the only co-reactant, all 12 processes of Co, Cu, Ni and W really gave oxides, but it gave the metal in 7. It was off by a mean 122 K (23% of the absolute temperature; +89 K with its sign) in 11 lowest reported temperatures of growth, most of all on the nitrides, against 79 K for guessing their median. In 11 temperatures of decomposition, many only bounds and none on Cu or Ni, it was off by 264 K (51%; +264 K), or 135 K (26%; +84 K) with graphite, against 66 K. Those figures count as 650 °C the 2 that didn't grow below that, and the 7 that didn't decompose (1 with graphite)."], "members": [{"member": "Ru(0001)", "note": "No temperature can be given in RPBE. The precursor's carbon has no sink in the model's main runs, so any that stays shuts the face, and limits the growth by assumption. A lack of deposition by the precursor alone, or a window's upper end, is therefore no sign that it's stable. In the other limit, if its carbon can also become graphite with no barrier, which may be too easy, the precursor alone first goes on depositing at 175 °C in rev-vdW-DF2. Only bare C atoms and chains become graphite, so any other fragments can jam the face, and delay that by over 100 K.", "rev-vdW-DF2": 448.0, "r²SCAN+rVV10": 498.0, "optB88-vdW": 448.0}, {"member": "Ru(10-11)", "note": "No temperature can be given in RPBE. As the precursor lands, a ligand already lets go of much of its hold on the metal, so its binding includes that, and its first barriers aren't those of the whole molecule. Whether a search finds such a form is partly chance, and can make similar precursors' binding differ by over 2 eV. The precursor's carbon has no sink in the model's main runs, so any that stays shuts the face, and limits the growth by assumption. A lack of deposition by the precursor alone, or a window's upper end, is therefore no sign that it's stable. In the other limit, if its carbon can also become graphite with no barrier, which may be too easy, the precursor alone first goes on depositing at 175 °C in rev-vdW-DF2. Only bare C atoms and chains become graphite, so any other fragments can jam the face, and delay that by over 100 K.", "rev-vdW-DF2": 448.0, "r²SCAN+rVV10": 473.0, "optB88-vdW": 448.0}, {"member": "Ru(10-15)", "note": "No temperature can be given in RPBE. With shared crowding, 548 K. In the model all sites are alike, and each fragment and top has the best place that was found, so on this face every site can act as the step's edge, and the terraces have no paths of their own. As the precursor lands, a ligand already lets go of much of its hold on the metal, so its binding includes that, and its first barriers aren't those of the whole molecule. Whether a search finds such a form is partly chance, and can make similar precursors' binding differ by over 2 eV. The precursor's carbon has no sink in the model's main runs, so any that stays shuts the face, and limits the growth by assumption. A lack of deposition by the precursor alone, or a window's upper end, is therefore no sign that it's stable. In the other limit, if its carbon can also become graphite with no barrier, which may be too easy, the precursor alone first goes on depositing at 250 °C in rev-vdW-DF2. Only bare C atoms and chains become graphite, so any other fragments can jam the face, and delay that by over 100 K.", "rev-vdW-DF2": 523.0, "r²SCAN+rVV10": 548.0, "optB88-vdW": 523.0}], "agreement": {"margin": 25.0, "all methods": {"on_each_member's_sign": {"agree": 3, "disagree": 0}, "on_each_pair's_order": {"agree": 2, "disagree": 0, "too_close_to_tell": 1}}, "r²SCAN+rVV10 against rev-vdW-DF2": {"on_each_member's_sign": {"agree": 3, "disagree": 0}, "on_each_pair's_order": {"agree": 2, "disagree": 0, "too_close_to_tell": 1}, "mean_difference": 33.3, "mean_absolute_difference_as_percent_of_the_mean_size": 7.0, "mean_absolute_difference_in_changes_between_members_as_percent_of_their_mean_size": 33.3}, "optB88-vdW against rev-vdW-DF2": {"on_each_member's_sign": {"agree": 3, "disagree": 0}, "on_each_pair's_order": {"agree": 2, "disagree": 0, "too_close_to_tell": 1}, "mean_difference": 0.0, "mean_absolute_difference_as_percent_of_the_mean_size": 0.0, "mean_absolute_difference_in_changes_between_members_as_percent_of_their_mean_size": 0.0}}}, {"quantity": "the width of the film's window of self-limited growth up to 400 °C, in K (25 for each temperature in it)", "methods_and_checks": ["Our own mean-field simulations of thermal ALD on one face of the film, every 25 °C from 50 to 650 °C, with rate constants from plane-wave DFT: rev-vdW-DF2's structures and vibrations, and each functional's single points. Doses are 10 Pa of the precursor for 2 s and 100 Pa of each co-reactant for 10 s. optB88-vdW is close kin to rev-vdW-DF2, and RPBE has no dispersion, which can give a molecule a false barrier to landing. The model has only the film's own surface and buries free carbon only where a quantity says so, so it can miss the decomposition that ends a real window. It assumes that by-products never return, so that an uphill cycle can run, that a dose of Si or B limits itself, and that just one layer of a compound film can react in a cycle, and mixes freely. It also assumes that H and a co-reactant's own species don't crowd the precursor's, though in DFT's layers they do. Many windows rest on that, so a note gives rev-vdW-DF2's value with shared crowding where it differs. Each cycle has its own list of steps, whose choice can change a carbon-bearing precursor's growth hundreds of times, and decide whether there is any. A full layer can jam, since a step's products need their whole size in it, which can give a false lack of growth. Growth can be very sensitive to those sizes: making one residue 7% smaller cut one cycle's a hundredfold, and giving fragments that differ only in H their own sizes, in place of one, moved some onsets by over 200 K, in several functionals alike. Growth counts as the film's where it's near its composition, the precursor doesn't go on depositing with its residues, and no one foreign solid stays favoured, with over one atom a nm² of its foreign elements on the face, through all the doses (in unlimited growth, the precursor's) of the last cycle, or of most of the last ones where they swing. One usually is after some dose, so a real film may be impure. Growth doesn't count as self-limited where a longer dose of the precursor, or of a co-reactant with Al or Zn, was found to raise the deposit steeply, to several layers. All four functionals put every checked deposition from a halide, a carbonyl or RuO4 too far uphill, by about half of its enthalpy's mean size, so a lack of growth, or etching, may be false even where they agree. This model missed our pass mark against published processes (70% of each outcome right, and temperatures within 50 K, better than guessing their median and 75% in order). So did an earlier version, whose cases guided its changes. It ran at its own doses, on flat faces, and is fitted to no case, but wasn't built blind to any. Growth counted, self-limited or not, at any temperature that the paper tried, unless one foreign solid stayed favoured. The figures are rev-vdW-DF2's. Its new cases are too few for a pass. Of 6 processes that grew the metal, it grew it in 3, but all of those are just old cases with one more dose. In 6 that grew an oxide or a nitride, it grew no metal, but nothing else either. For 7 precursors, its temperatures of decomposition were a mean 219 K from the published ones (42% of the absolute temperature; +162 K with its sign), or 120 K (23%; +40 K) if their carbon can become graphite, against 85 K for guessing their median. Many of the published ones are only upper bounds, and one is disputed. On the old cases, which are no test of the changes, it grew the metal in 19 of the 24 that did (RPBE in 4, and rev-vdW-DF2 in 2 if every adsorbate crowds every other), and wrongly in 3 of the 11 that didn't. It was off by 78 K (16%; +58 K) in 18 lowest reported temperatures of growth, against 47 K for guessing, and by 267 K (50%; +255 K) in 8 of decomposition, or 126 K (24%; +37 K) with graphite, against 86 K. Temperatures outside 50 to 650 °C count as those ends, and without graphite 9 of the 15 precursors didn't decompose below 650 °C. Most of the processes that grew the metal burn the ligands of Ru, Rh or Ir, and none confirms the model's growth from a chloride, or of a silicide or an aluminide. The model also missed our pass mark on published processes for Co, Cu, Ni, Pt, W and four nitrides, with no silicide or aluminide among them. They were listed beforehand, but the model was then changed after runs on closely related cycles, and a few weren't calculated. In rev-vdW-DF2 it grew the metal in 13 of 15 that did (7 if every adsorbate crowds every other, and 4 in RPBE), though two of those were only a Cu precursor's own decomposition. The count stayed at 13 until more of nitrogen's steps were added, which made it 14, but that came after these results had been seen, so the gain is no test. It grew the metal in just 2 of 12 more that had been set aside as poorer tests. It grew a conducting nitride in 2 of 10 that did, and only from 450 °C. Of 28 that gave an oxide, another nitride or nothing, it wrongly grew the conductor in 11 (4 with that crowding), and nothing in 14. With O₂ or O₃ as the only co-reactant, all 12 processes of Co, Cu, Ni and W really gave oxides, but it gave the metal in 7. It was off by a mean 122 K (23% of the absolute temperature; +89 K with its sign) in 11 lowest reported temperatures of growth, most of all on the nitrides, against 79 K for guessing their median. In 11 temperatures of decomposition, many only bounds and none on Cu or Ni, it was off by 264 K (51%; +264 K), or 135 K (26%; +84 K) with graphite, against 66 K. Those figures count as 650 °C the 2 that didn't grow below that, and the 7 that didn't decompose (1 with graphite)."], "members": [{"member": "Ru(0001)", "note": "With shared crowding, 0 K. The precursor's own deposition leaves 0 K of rev-vdW-DF2's window if its carbon can also become graphite with no barrier. At 350 °C rev-vdW-DF2 favours solid C after Ru(acac)3, by 0.81 eV an atom; and RuO2 after H2O, by 0.19 eV an atom. The model keeps such atoms on top, for another dose to remove, so a real film may be less pure, or that solid. The precursor's carbon has no sink in the model's main runs, so any that stays shuts the face, and limits the growth by assumption. A lack of deposition by the precursor alone, or a window's upper end, is therefore no sign that it's stable. In the other limit, if its carbon can also become graphite with no barrier, which may be too easy, the precursor alone first goes on depositing at 175 °C in rev-vdW-DF2. Only bare C atoms and chains become graphite, so any other fragments can jam the face, and delay that by over 100 K.", "rev-vdW-DF2": 150.0, "r²SCAN+rVV10": 125.0, "optB88-vdW": 125.0, "RPBE": 0.0}, {"member": "Ru(10-11)", "note": "With shared crowding, 0 K. The precursor's own deposition leaves 0 K of rev-vdW-DF2's window if its carbon can also become graphite with no barrier. At 350 °C rev-vdW-DF2 favours solid C after Ru(acac)3, by 0.57 eV an atom; and RuO2 after H2O, by 0.14 eV an atom. The model keeps such atoms on top, for another dose to remove, so a real film may be less pure, or that solid. As the precursor lands, a ligand already lets go of much of its hold on the metal, so its binding includes that, and its first barriers aren't those of the whole molecule. Whether a search finds such a form is partly chance, and can make similar precursors' binding differ by over 2 eV. The precursor's carbon has no sink in the model's main runs, so any that stays shuts the face, and limits the growth by assumption. A lack of deposition by the precursor alone, or a window's upper end, is therefore no sign that it's stable. In the other limit, if its carbon can also become graphite with no barrier, which may be too easy, the precursor alone first goes on depositing at 175 °C in rev-vdW-DF2. Only bare C atoms and chains become graphite, so any other fragments can jam the face, and delay that by over 100 K.", "rev-vdW-DF2": 150.0, "r²SCAN+rVV10": 150.0, "optB88-vdW": 175.0, "RPBE": 0.0}, {"member": "Ru(10-15)", "note": "With shared crowding, 25 K. The precursor's own deposition leaves 75 K of rev-vdW-DF2's window if its carbon can also become graphite with no barrier. At 300 °C rev-vdW-DF2 favours solid C after Ru(acac)3, by 0.57 eV an atom; and RuO2 after H2O, by 0.13 eV an atom. The model keeps such atoms on top, for another dose to remove, so a real film may be less pure, or that solid. In the model all sites are alike, and each fragment and top has the best place that was found, so on this face every site can act as the step's edge, and the terraces have no paths of their own. As the precursor lands, a ligand already lets go of much of its hold on the metal, so its binding includes that, and its first barriers aren't those of the whole molecule. Whether a search finds such a form is partly chance, and can make similar precursors' binding differ by over 2 eV. The precursor's carbon has no sink in the model's main runs, so any that stays shuts the face, and limits the growth by assumption. A lack of deposition by the precursor alone, or a window's upper end, is therefore no sign that it's stable. In the other limit, if its carbon can also become graphite with no barrier, which may be too easy, the precursor alone first goes on depositing at 250 °C in rev-vdW-DF2. Only bare C atoms and chains become graphite, so any other fragments can jam the face, and delay that by over 100 K.", "rev-vdW-DF2": 225.0, "r²SCAN+rVV10": 250.0, "optB88-vdW": 200.0, "RPBE": 250.0}], "agreement": {"margin": 25.0, "all methods but RPBE": {"on_each_member's_sign": {"agree": 3, "disagree": 0}, "on_each_pair's_order": {"agree": 1, "disagree": 0, "too_close_to_tell": 2}}, "all methods": {"on_each_member's_sign": {"agree": 1, "disagree": 0, "too_close_to_tell": 2}, "on_each_pair's_order": {"agree": 1, "disagree": 0, "too_close_to_tell": 2}}, "r²SCAN+rVV10 against rev-vdW-DF2": {"on_each_member's_sign": {"agree": 3, "disagree": 0}, "on_each_pair's_order": {"agree": 2, "disagree": 0, "too_close_to_tell": 1}, "mean_difference": 0.0, "mean_absolute_difference_as_percent_of_the_mean_size": 9.5, "mean_absolute_difference_in_changes_between_members_as_percent_of_their_mean_size": 66.7}, "optB88-vdW against rev-vdW-DF2": {"on_each_member's_sign": {"agree": 3, "disagree": 0}, "on_each_pair's_order": {"agree": 1, "disagree": 0, "too_close_to_tell": 2}, "mean_difference": -8.33, "mean_absolute_difference_as_percent_of_the_mean_size": 14.3, "mean_absolute_difference_in_changes_between_members_as_percent_of_their_mean_size": 66.7}, "RPBE against rev-vdW-DF2": {"on_each_member's_sign": {"agree": 1, "disagree": 0, "too_close_to_tell": 2}, "on_each_pair's_order": {"agree": 2, "disagree": 0, "too_close_to_tell": 1}, "mean_difference": -91.7, "mean_absolute_difference_as_percent_of_the_mean_size": 61.9, "mean_absolute_difference_in_changes_between_members_as_percent_of_their_mean_size": 233.3}}}]}